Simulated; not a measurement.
{"material": "F-43m CuBr(110) on P6₃/mmc SrAgP(10-10)", "family": "junctions of semiconductors and insulators", "design": {"substrate": "SrAgP", "film": "CuBr", "fit": 1}, "method": "One abrupt interface between two stoichiometric slabs in vacuum, at 0 K, with the film strained to the substrate. Indices are on the axes of each space group's standard setting. Each crystal was relaxed beforehand in r²SCAN+rVV10 in VASP. The learned potential PET-MAD ranked its faces and endings, and with D3 chose the arrangement, and but for magnetic metals and some other magnets set the film's thinning and inner displacements and each slab's far face, which DFT holds as they are. r²SCAN+rVV10 in our DFT code (PAW, 480 eV, dipole correction) relaxed up to 6 Å on each side of the interface, and the same atoms of each slab alone, for up to three pairs of endings. The values are those of the pair with the highest work of separation less the cost of its two cuts, which is the potential's less what the bare slabs gain in DFT. Band edges are those of the unstrained bulk crystals in HSE06, plus any spin–orbit shift from r²SCAN in VASP, lined up by the atoms' potentials in each slab's middle, and followed to the interface along any field there.", "check_against_measurements": {"summary": "The valence offsets were compared with published measurements on 103 pairs, whatever face was measured, and the conduction offsets on 40, many of them derived from measured gaps. They were 0.91 and 0.93 eV off (root mean square). Half of the valence offsets were within 0.38 eV, but 19 missed by over 1 eV, and the worst by 3.9 eV. Sorted afterwards, those with a face that is said to be made neutral by a partly filled plane, or with a warning of a field, did no better than predicting no change, and those with a gap of over 6 eV were about 1.2 eV off. The work and the dipole are unchecked. About a fifth of the library was added after this comparison: most of its magnets, ordered alloys and semimetals, every crystal of over 24 atoms, and those with Pr, Nd or a noble gas.", "properties": {"valence offset": {"bar": "missed, with a mean error in a change of 0.92 eV, against a bar of 0.35 and 1.76 for predicting no change", "least_change_taken_as_resolved": "0.95 eV"}, "conduction offset": {"bar": "missed, with a mean error in a change of 0.70 eV, against a bar of 0.35 and 1.42 for predicting no change", "least_change_taken_as_resolved": "0.95 eV"}}}, "known_limit": "Our DFT code often warns that a k-mesh, which is shifted off Γ, lacks the crystal's symmetry. For 107 bulk crystals with that warning, the HSE06 gaps were within 0.1 eV of VASP's. Its effect on the slabs is untested.", "warnings": ["Nothing tests how far the two crystals would react in time, or whether this interface could be grown. Other faces, endings or oxygen contents can give very different values."], "caution": "Some of these results are doubtful; see the notes after them.", "substrate": {"formula": "SrAgP", "space_group": "P6_3/mmc", "lattice_lengths_A": [4.394, 4.394, 8.251], "face": "(10-10)", "cells_in_the_ending": 1, "outer_planes_before_relaxing": "Ag, P at 1.3 Å, Sr₂ at 2.5 Å", "on_the_relaxed_bare_face": "each element's outermost atom lies at a depth of 0.0 Å for Ag, 1.0 Å for P and 2.3 Å for Sr", "hse06_gap_eV": 0.94, "r2scan_rvv10_gap_without_spin_orbit_coupling_eV": 0.6, "spin_orbit_coupling_included": true, "bare_ionisation_energy_eV": 3.62, "bare_electron_affinity_eV": 2.68}, "film": {"formula": "CuBr", "space_group": "F-43m", "lattice_lengths_A": [5.624, 5.624, 5.624], "face": "(110)", "cells_in_the_ending": 1, "outer_planes_before_relaxing": "CuBr, CuBr at 2.0 Å", "on_the_relaxed_bare_face": "each element's outermost atom lies at a depth of 0.0 Å for Br and 1.3 Å for Cu", "note": "The lattice lengths are the unstrained crystal's, and the bare levels the strained film's.", "hse06_gap_eV": 2.19, "r2scan_rvv10_gap_without_spin_orbit_coupling_eV": 0.88, "spin_orbit_coupling_included": true, "bare_ionisation_energy_eV": 5.84, "bare_electron_affinity_eV": 3.65}, "fit": "5 cells of CuBr(110) on 3 of SrAgP(10-10), with [1-11] along [1-21-3], in 108.8 Å² and 228 atoms; the film is strained by +1.4% and −4.0% in the plane and +1.4% along its normal", "values": {"valence_offset_eV": -1.08, "conduction_offset_eV": 0.16, "work_of_separation_J_per_m2": 0.9, "shortest_distance_across_A": 2.22, "interface_dipole_eV": 1.14, "alignment": "straddling (type I), with the lower conduction edge in SrAgP and the higher valence edge in SrAgP"}, "standard_errors": {}, "definitions": {"valence_offset_eV": "The film's valence edge less the substrate's.", "conduction_offset_eV": "The film's conduction edge less the substrate's.", "work_of_separation_J_per_m2": "The energy to part the interface into two relaxed slabs, with the film still strained.", "shortest_distance_across_A": "The shortest distance between an atom of the substrate and one of the film.", "interface_dipole_eV": "How far joining raises the film's levels against the substrate's, from where a common vacuum level puts them."}, "search": ["the learned potential PET-MAD, with D3's dispersion, relaxed 32 placings, and has a work of separation of 0.96 J/m² for this one", "SrAgP ends, before relaxing and in one cell of its face, in Ag, P at 1.3 Å, Sr₂ at 2.5 Å", "CuBr ends, before relaxing and in one cell of its face, in CuBr, CuBr at 2.0 Å"], "other_endings": [], "bonding": "shortest distance across 2.22 Å (Cu–P, the film's atom first); contacts within 1.17 times their covalent radii and 0.7 Å of both atoms' shortest: Cu–P 2.8 per nm² at 2.22–2.32 Å, Cu–Ag 10.1 per nm² at 2.53–2.86 Å, Br–Ag 1.8 per nm² at 2.64–2.98 Å, Br–Sr 6.4 per nm² at 2.94–3.49 Å", "structure": {"cell_A": [[4.394, 8.251, 0.0], [-8.788, 8.251, 0.0], [0.0, 0.0, 60.48]], "symbols": "Ag P Sr Sr Ag P Ag P Sr Sr Ag P Ag P Sr Sr Ag P Ag P Sr Sr Ag P Ag P Sr Sr Ag P Ag P Sr Sr P Ag Ag P Sr Sr Ag P Ag P Sr Sr Ag P Ag P Sr Sr Ag P Ag P Sr Sr Ag P Ag P Sr Sr Ag P Ag P Sr Sr P Ag Ag P Sr Sr Ag P Ag P Sr Sr Ag P Ag P Sr Sr Ag P Ag P Sr Sr Ag P Ag P Sr Sr Ag P Ag P Sr Sr P Ag Cu Br Cu Br Cu Br Cu Br Cu Br Cu Br Cu Br Cu Br Cu Br Cu Br Cu Br Cu Br Cu Br Cu Br Cu Br Cu Br Cu Br Cu Br Cu Br Cu Br Cu Br Cu Br Cu Br Cu Br Cu Br Cu Br Cu Br Cu Br Cu Br Cu Br Cu Br Cu Br Cu Br Cu Br Cu Br Cu Br Cu Br Cu Br Cu Br Cu Br Cu Br Cu Br Cu Br Cu Br Cu Br Cu Br Cu Br Cu Br Cu Br Cu Br Cu Br Cu Br Cu Br Cu Br Cu Br Cu Br Cu Br Cu Br Cu Br Cu Br", "substrate_atoms": 108, "positions_from_the_learned_potential_A": [[-2.2, 14.44, 6.9], [-4.39, 14.44, 7.89], [-2.19, 8.26, 9.22], [-2.2, 12.37, 9.21], [-4.4, 6.19, 10.42], [-0.0, 10.32, 10.32], [-2.19, 10.31, 11.68], [-6.59, 6.19, 11.68], [-0.0, 8.25, 12.94], [-0.0, 12.38, 12.94], [-2.2, 14.44, 14.21], [-2.2, 10.31, 14.21], [-4.39, 10.31, 15.48], [-4.39, 14.44, 15.48], [-2.2, 8.25, 16.75], [-2.2, 12.38, 16.75], [-4.39, 6.19, 18.02], [-0.0, 10.31, 18.02], [-2.2, 10.31, 19.29], [-6.59, 6.19, 19.29], [-0.0, 8.25, 20.55], [-0.0, 12.38, 20.55], [-2.2, 14.44, 21.82], [-2.2, 10.31, 21.82], [-4.39, 10.31, 23.09], [-4.39, 14.44, 23.09], [-2.2, 8.25, 24.36], [-2.2, 12.38, 24.36], [-4.39, 6.17, 25.62], [-0.01, 10.36, 25.6], [-2.23, 10.44, 26.87], [-2.18, 14.39, 26.89], [-4.42, 8.22, 28.15], [-4.48, 12.52, 28.38], [-2.14, 10.51, 29.38], [-4.31, 10.24, 30.6], [2.2, 6.19, 6.9], [0.0, 6.18, 7.89], [-6.59, 8.26, 9.22], [-6.59, 12.37, 9.21], [-4.4, 14.44, 10.42], [-4.39, 10.32, 10.32], [-6.59, 10.31, 11.68], [2.19, 6.19, 11.68], [-4.39, 8.25, 12.94], [-4.39, 12.38, 12.94], [2.2, 6.19, 14.21], [-6.59, 10.31, 14.21], [0.0, 2.06, 15.48], [0.0, 6.19, 15.48], [-6.59, 8.25, 16.75], [2.2, 4.13, 16.75], [-4.39, 14.44, 18.02], [-4.39, 10.31, 18.02], [-6.59, 10.31, 19.29], [2.2, 6.19, 19.29], [-4.39, 8.25, 20.55], [-4.39, 12.38, 20.55], [2.2, 6.19, 21.82], [-6.59, 10.31, 21.82], [0.0, 2.06, 23.09], [0.0, 6.19, 23.09], [-6.59, 8.25, 24.36], [2.2, 4.13, 24.36], [-4.39, 14.36, 25.64], [-4.41, 10.32, 25.63], [-6.62, 10.45, 26.88], [2.2, 6.15, 26.92], [-4.37, 16.42, 28.04], [0.04, 4.33, 28.62], [-6.59, 10.02, 29.31], [-0.11, 1.73, 30.42], [-2.2, 6.19, 6.9], [-4.39, 6.18, 7.89], [2.2, 8.26, 9.22], [-2.2, 4.12, 9.21], [-0.0, 6.19, 10.42], [-0.0, 2.06, 10.32], [-2.19, 2.06, 11.68], [-2.2, 6.19, 11.68], [4.39, 8.25, 12.94], [-0.0, 4.13, 12.94], [-2.2, 6.19, 14.21], [2.2, 10.31, 14.21], [0.0, 10.31, 15.48], [-4.39, 6.19, 15.48], [2.2, 8.25, 16.75], [-2.2, 4.13, 16.75], [-0.0, 6.19, 18.02], [-0.0, 2.06, 18.02], [-2.2, 2.06, 19.29], [-2.2, 6.19, 19.29], [4.39, 8.25, 20.55], [-0.0, 4.13, 20.55], [-2.2, 6.19, 21.82], [2.2, 10.31, 21.82], [0.0, 10.31, 23.09], [-4.39, 6.19, 23.09], [2.2, 8.25, 24.36], [-2.2, 4.13, 24.36], [-0.0, 6.1, 25.69], [0.03, 2.03, 25.57], [-2.14, 2.14, 26.76], [-2.21, 6.22, 26.89], [0.06, 8.31, 28.07], [-4.3, 4.22, 28.19], [2.18, 10.26, 29.18], [0.25, 10.39, 30.66], [-3.05, 4.54, 52.28], [-1.55, 5.95, 53.58], [0.65, 1.94, 51.47], [-1.87, 2.62, 51.35], [-2.84, 4.02, 49.71], [-1.65, 6.11, 49.23], [0.18, 2.48, 47.39], [-2.2, 2.97, 47.39], [-2.9, 4.13, 45.37], [-1.76, 6.27, 45.37], [0.18, 2.48, 43.35], [-2.2, 2.97, 43.35], [-2.9, 4.13, 41.34], [-1.76, 6.27, 41.34], [0.18, 2.48, 39.32], [-2.2, 2.97, 39.32], [-2.9, 4.13, 37.3], [-1.76, 6.27, 37.3], [0.0, 2.72, 34.38], [-2.21, 2.75, 35.47], [1.23, 10.66, 33.09], [-1.89, 5.97, 33.92], [-6.68, 10.69, 31.47], [-1.14, 3.3, 32.25], [-5.68, 9.49, 52.28], [-4.18, 10.9, 53.58], [-1.99, 6.89, 51.47], [-4.51, 7.57, 51.35], [-5.48, 8.97, 49.71], [-4.29, 11.06, 49.23], [-2.46, 7.43, 47.39], [-4.83, 7.92, 47.39], [-5.53, 9.08, 45.37], [-4.4, 11.22, 45.37], [-2.46, 7.43, 43.35], [-4.83, 7.92, 43.35], [-5.53, 9.08, 41.34], [-4.4, 11.22, 41.34], [-2.46, 7.43, 39.32], [-4.83, 7.92, 39.32], [-5.53, 9.08, 37.3], [-4.4, 11.22, 37.3], [-1.96, 8.19, 33.46], [-4.66, 7.88, 35.34], [-4.48, 8.79, 33.05], [-3.99, 11.16, 33.59], [-1.94, 8.94, 31.11], [-4.17, 7.32, 31.13], [0.47, 6.19, 52.28], [1.97, 7.6, 53.58], [-4.62, 11.84, 51.47], [1.64, 4.27, 51.35], [0.67, 5.67, 49.71], [1.86, 7.76, 49.23], [-5.09, 12.38, 47.39], [1.32, 4.62, 47.39], [0.62, 5.78, 45.37], [1.76, 7.92, 45.37], [-5.09, 12.38, 43.35], [1.32, 4.62, 43.35], [0.62, 5.78, 41.34], [1.76, 7.92, 41.34], [-5.09, 12.38, 39.32], [1.32, 4.62, 39.32], [0.62, 5.78, 37.3], [1.76, 7.92, 37.3], [-5.13, 12.46, 35.34], [1.32, 4.54, 35.31], [0.37, 6.5, 34.06], [2.33, 7.69, 33.32], [-4.36, 12.75, 31.88], [2.11, 4.86, 31.31], [-2.17, 11.14, 52.28], [-0.67, 12.55, 53.58], [1.53, 8.54, 51.47], [-1.0, 9.22, 51.35], [-1.96, 10.62, 49.71], [-0.77, 12.71, 49.23], [1.06, 9.08, 47.39], [-1.32, 9.57, 47.39], [-2.02, 10.73, 45.37], [-0.88, 12.87, 45.37], [1.06, 9.08, 43.35], [-1.32, 9.57, 43.35], [-2.02, 10.73, 41.34], [-0.88, 12.87, 41.34], [1.06, 9.08, 39.32], [-1.32, 9.57, 39.32], [-2.02, 10.73, 37.3], [-0.88, 12.87, 37.3], [0.96, 8.9, 34.97], [-1.31, 9.47, 35.5], [-1.21, 10.4, 33.01], [-0.79, 12.8, 33.1], [0.21, 8.45, 32.4], [-0.61, 6.73, 30.46], [3.98, 7.84, 52.28], [-7.7, 9.25, 53.58], [-5.5, 5.24, 51.47], [-3.63, 14.17, 51.35], [-4.6, 15.57, 49.71], [-7.8, 9.41, 49.23], [-5.97, 5.78, 47.39], [-3.96, 14.52, 47.39], [-4.66, 15.68, 45.37], [-7.91, 9.57, 45.37], [-5.97, 5.78, 43.35], [-3.96, 14.52, 43.35], [-4.66, 15.68, 41.34], [-7.91, 9.57, 41.34], [-5.97, 5.78, 39.32], [-3.96, 14.52, 39.32], [-4.66, 15.68, 37.3], [-7.91, 9.57, 37.3], [-5.76, 5.77, 35.16], [-3.8, 14.48, 35.29], [-3.86, 15.27, 33.0], [-7.27, 9.3, 33.34], [-2.01, 11.92, 31.11], [-3.37, 14.63, 30.72]], "relaxed_positions_A": [[-2.2, 14.44, 6.9], [-4.39, 14.44, 7.89], [-2.19, 8.26, 9.22], [-2.2, 12.37, 9.21], [-4.4, 6.19, 10.42], [-0.0, 10.32, 10.32], [-2.19, 10.31, 11.68], [-6.59, 6.19, 11.68], [0.0, 8.25, 12.94], [0.0, 12.38, 12.94], [-2.2, 14.44, 14.21], [-2.2, 10.31, 14.21], [-4.39, 10.31, 15.48], [-4.39, 14.44, 15.48], [-2.2, 8.25, 16.75], [-2.2, 12.38, 16.75], [-4.39, 6.19, 18.02], [0.0, 10.31, 18.02], [-2.2, 10.31, 19.29], [-6.59, 6.19, 19.29], [0.0, 8.25, 20.55], [0.0, 12.38, 20.55], [-2.2, 14.44, 21.82], [-2.2, 10.31, 21.82], [-4.39, 10.31, 23.09], [-4.39, 14.44, 23.09], [-2.2, 8.25, 24.36], [-2.2, 12.38, 24.36], [-4.4, 6.19, 25.61], [-0.03, 10.35, 25.6], [-2.25, 10.44, 26.88], [-2.19, 14.36, 26.89], [-4.43, 8.18, 28.18], [-4.52, 12.54, 28.41], [-2.16, 10.52, 29.37], [-4.35, 10.29, 30.63], [2.2, 6.19, 6.9], [0.0, 6.18, 7.89], [-6.59, 8.26, 9.22], [-6.59, 12.37, 9.21], [-4.4, 14.44, 10.42], [-4.39, 10.32, 10.32], [-6.59, 10.31, 11.68], [2.19, 6.19, 11.68], [-4.39, 8.25, 12.94], [-4.39, 12.38, 12.94], [2.2, 6.19, 14.21], [-6.59, 10.31, 14.21], [0.0, 2.06, 15.48], [0.0, 6.19, 15.48], [-6.59, 8.25, 16.75], [2.2, 4.13, 16.75], [-4.39, 14.44, 18.02], [-4.39, 10.31, 18.02], [-6.59, 10.31, 19.29], [2.2, 6.19, 19.29], [-4.39, 8.25, 20.55], [-4.39, 12.38, 20.55], [2.2, 6.19, 21.82], [-6.59, 10.31, 21.82], [0.0, 2.06, 23.09], [0.0, 6.19, 23.09], [-6.59, 8.25, 24.36], [2.2, 4.13, 24.36], [-4.39, 14.36, 25.62], [-4.42, 10.31, 25.62], [-6.61, 10.43, 26.89], [2.19, 6.14, 26.9], [-4.4, 16.38, 28.04], [0.02, 4.31, 28.59], [-6.63, 9.98, 29.29], [-0.17, 1.7, 30.42], [-2.2, 6.19, 6.9], [-4.39, 6.18, 7.89], [2.2, 8.26, 9.22], [-2.2, 4.12, 9.21], [-0.0, 6.19, 10.42], [-0.0, 2.06, 10.32], [-2.19, 2.06, 11.68], [-2.2, 6.19, 11.68], [4.39, 8.25, 12.94], [0.0, 4.13, 12.94], [-2.2, 6.19, 14.21], [2.2, 10.31, 14.21], [0.0, 10.31, 15.48], [-4.39, 6.19, 15.48], [2.2, 8.25, 16.75], [-2.2, 4.13, 16.75], [0.0, 6.19, 18.02], [0.0, 2.06, 18.02], [-2.2, 2.06, 19.29], [-2.2, 6.19, 19.29], [4.39, 8.25, 20.55], [0.0, 4.13, 20.55], [-2.2, 6.19, 21.82], [2.2, 10.31, 21.82], [0.0, 10.31, 23.09], [-4.39, 6.19, 23.09], [2.2, 8.25, 24.36], [-2.2, 4.13, 24.36], [-0.01, 6.12, 25.67], [0.02, 2.04, 25.57], [-2.15, 2.12, 26.77], [-2.22, 6.22, 26.89], [0.03, 8.27, 28.08], [-4.31, 4.21, 28.17], [2.15, 10.26, 29.16], [0.26, 10.38, 30.7], [-3.03, 4.53, 52.33], [-1.53, 5.94, 53.62], [0.67, 1.93, 51.51], [-1.86, 2.61, 51.4], [-2.82, 4.01, 49.76], [-1.64, 6.1, 49.27], [0.2, 2.46, 47.43], [-2.18, 2.96, 47.43], [-2.88, 4.11, 45.42], [-1.74, 6.26, 45.42], [0.2, 2.46, 43.4], [-2.18, 2.96, 43.4], [-2.88, 4.11, 41.38], [-1.74, 6.26, 41.38], [0.2, 2.46, 39.37], [-2.18, 2.96, 39.37], [-2.88, 4.11, 37.35], [-1.74, 6.26, 37.35], [0.0, 2.77, 34.35], [-2.16, 2.71, 35.51], [1.4, 10.48, 33.07], [-1.89, 6.0, 33.97], [-6.75, 10.67, 31.42], [-1.09, 3.39, 32.23], [-5.67, 9.48, 52.33], [-4.17, 10.89, 53.62], [-1.97, 6.88, 51.51], [-4.49, 7.56, 51.4], [-5.46, 8.96, 49.76], [-4.27, 11.05, 49.27], [-2.44, 7.41, 47.43], [-4.82, 7.91, 47.43], [-5.52, 9.06, 45.42], [-4.38, 11.21, 45.42], [-2.44, 7.41, 43.4], [-4.82, 7.91, 43.4], [-5.52, 9.06, 41.38], [-4.38, 11.21, 41.38], [-2.44, 7.41, 39.37], [-4.82, 7.91, 39.37], [-5.52, 9.06, 37.35], [-4.38, 11.21, 37.35], [-1.95, 8.23, 33.44], [-4.64, 7.88, 35.38], [-4.46, 8.82, 33.09], [-4.02, 11.19, 33.63], [-1.95, 9.03, 31.14], [-4.1, 7.37, 31.21], [0.49, 6.18, 52.33], [1.98, 7.59, 53.62], [-4.6, 11.83, 51.51], [1.66, 4.26, 51.4], [0.69, 5.66, 49.76], [1.88, 7.75, 49.27], [-5.08, 12.37, 47.43], [1.34, 4.61, 47.43], [0.64, 5.76, 45.42], [1.77, 7.91, 45.42], [-5.08, 12.37, 43.4], [1.34, 4.61, 43.4], [0.64, 5.76, 41.38], [1.77, 7.91, 41.38], [-5.08, 12.37, 39.37], [1.34, 4.61, 39.37], [0.64, 5.76, 37.35], [1.77, 7.91, 37.35], [-5.11, 12.47, 35.41], [1.34, 4.56, 35.34], [0.37, 6.52, 34.05], [2.36, 7.69, 33.32], [-4.28, 12.8, 31.92], [2.23, 4.87, 31.18], [-2.15, 11.13, 52.33], [-0.65, 12.54, 53.62], [1.55, 8.53, 51.51], [-0.98, 9.21, 51.4], [-1.95, 10.61, 49.76], [-0.76, 12.7, 49.27], [1.08, 9.06, 47.43], [-1.3, 9.56, 47.43], [-2.0, 10.72, 45.42], [-0.86, 12.86, 45.42], [1.08, 9.06, 43.4], [-1.3, 9.56, 43.4], [-2.0, 10.72, 41.38], [-0.86, 12.86, 41.38], [1.08, 9.06, 39.37], [-1.3, 9.56, 39.37], [-2.0, 10.72, 37.35], [-0.86, 12.86, 37.35], [0.98, 8.87, 34.99], [-1.29, 9.47, 35.53], [-1.06, 10.42, 33.08], [-0.78, 12.8, 33.12], [0.19, 8.39, 32.38], [-0.56, 6.71, 30.5], [4.0, 7.83, 52.33], [-7.68, 9.24, 53.62], [-5.48, 5.23, 51.51], [-3.61, 14.16, 51.4], [-4.58, 15.56, 49.76], [-7.79, 9.4, 49.27], [-5.96, 5.76, 47.43], [-3.94, 14.51, 47.43], [-4.64, 15.67, 45.42], [-7.89, 9.56, 45.42], [-5.96, 5.76, 43.4], [-3.94, 14.51, 43.4], [-4.64, 15.67, 41.38], [-7.89, 9.56, 41.38], [-5.96, 5.76, 39.37], [-3.94, 14.51, 39.37], [-4.64, 15.67, 37.35], [-7.89, 9.56, 37.35], [-5.75, 5.76, 35.17], [-3.78, 14.5, 35.31], [-3.79, 15.3, 33.02], [-7.26, 9.35, 33.39], [-2.01, 11.82, 31.17], [-3.3, 14.67, 30.76]], "largest_force_eV_per_A": 0.038}, "notes_on_the_results": {"warnings": ["The slab of SrAgP carries a field, by which its levels are put 0.15 eV higher at the interface than in its middle. The values are less sure for that.", "The joined cell has next to no gap in r²SCAN, so the offsets depend on how the states there are filled.", "The joined cell has rearranged, moving an atom of Br in CuBr by 3.0 Å, and another search could end elsewhere.", "The crystals have begun to react or mix, and the values include that. These atoms have lost at least half of their shortest bonds to their own crystal, and are bonded to the other: 1 Cu of CuBr (from Br to P).", "Alone, the slab of CuBr has rearranged, moving an atom of Cu by 1.2 Å. Its bare levels are that slab's, and the work is measured against it."]}, "run_times": ["structure search with the learned potential PET-MAD and D3 (228 atoms): 676 s on 16 vCPUs (AMD EPYC).", "r²SCAN+rVV10 potentials and edges of a bulk crystal in our DFT code, 2 runs (2 to 6 atoms): 4 to 6 s each on 16 vCPUs (AMD EPYC).", "HSE06 band edges of a bulk crystal in our DFT code, 2 runs (2 to 6 atoms): 6 to 20 s each on 16 vCPUs (AMD EPYC, Intel Xeon).", "r²SCAN+rVV10 relaxation of a slab in our DFT code, 3 runs (108 to 228 atoms): 99 to 1,940 s each on 16 vCPUs (Intel Xeon).", "r²SCAN+rVV10 single point of a slab in our DFT code (228 atoms): 681 s on 60 vCPUs (Intel Xeon).", "r²SCAN+rVV10 single point of a slab in our DFT code, 2 runs (108 to 120 atoms): 84 to 253 s each on 16 vCPUs (AMD EPYC, Intel Xeon)."]}